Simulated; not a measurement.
{"material": "P4/mmm TiAlN₂(001) [rock salt (100)] on P6₃/m LaBr₃(10-11)", "family": "metals on semiconductors and insulators", "design": {"substrate": "LaBr3", "film": "TiAlN2", "fit": 1}, "method": "One abrupt interface between two stoichiometric slabs in vacuum, at 0 K, with the film strained to the substrate. Indices are on the axes of each space group's standard setting. Each crystal was relaxed beforehand in r²SCAN+rVV10 in VASP. The learned potential PET-MAD ranked its faces and endings, and with D3 chose the arrangement, and but for magnetic metals and some other magnets set the film's thinning and inner displacements and each slab's far face, which DFT holds as they are. r²SCAN+rVV10 in our DFT code (PAW, 480 eV, dipole correction) relaxed up to 6 Å on each side of the interface, and the same atoms of each slab alone, for up to three pairs of endings. The values are those of the pair with the highest work of separation less the cost of its two cuts, which is the potential's less what the bare slabs gain in DFT. Band edges are those of the unstrained bulk crystals in HSE06, plus any spin–orbit shift from r²SCAN in VASP, lined up by the atoms' potentials in each slab's middle, and followed to the interface along any field there.", "check_against_measurements": {"summary": "The barriers were compared with published measurements on 249 pairs, whatever face was measured and with a pair's two barriers related by its measured gap, and were 0.45 eV off for electrons and 0.53 for holes (root mean square), with the largest misses on wide gaps. Their differences between two substrates under one metal beat predicting none, though for electrons only narrowly without the gaps of over 5 eV, but those between two metals on one substrate didn't: they were 0.44 eV off against 0.38, though 70% of those measured at 0.2 eV or more had the right sign. The works were compared with those of 62 pairs, mostly from liquid drops on ceramics or glass and then raised by 28% (the median by which the solid metals' calculated surface energies exceed their liquids' measured surface tensions), and were 0.76 J/m² too high on average, most of all on nitrides, SiC and diamond, and their differences were worse than predicting none (1.04 against 0.54 J/m²). The dipole is unchecked. Where two metals' barriers were calculated to differ by 0.65 eV or more, the measured difference was typically a third of that, so a ranking of metals is the calculation's, and may not hold in real contacts. The 25 electron barriers that were calculated at 0.6 eV or less, with 1.5 eV or more for holes, were 0.5 eV too low on average. About a fifth of the library was added after this comparison: most of its magnets, ordered alloys and semimetals, every crystal of over 24 atoms, and those with Pr, Nd or a noble gas. Eleven electron barriers with those metals, seven of them Cr's, were then 0.77 eV off, or 0.43 without Cr on BN, which was 2.2 eV too low. Three more were stopped unfinished.", "properties": {"electron barrier": {"bar": "missed, with an error in a change of substrate of 0.63 eV, against a bar of 0.40 and 1.31 for predicting no change", "least_change_taken_as_resolved": "0.65 eV"}, "hole barrier": {"bar": "missed, with an error in a change of substrate of 0.80 eV, against a bar of 0.40 and 1.71 for predicting no change", "least_change_taken_as_resolved": "0.8 eV"}}, "failed": {"a barrier's change between two metals on one substrate": "an error of 0.44 eV, against a bar of 0.40 and 0.38 for predicting no change", "work of separation": "an error in a change of 1.04 J/m², against a bar of 0.45 and 0.54 for predicting no change"}}, "known_limit": "Against measurements of liquid metals on crystals with a gap, this method's works of separation did worse than predicting no change. They are those of ideal, clean faces, and can be many times the measured ones, above all on diamond, SiC and nitrides.", "warnings": ["Under this face, TiAlN₂'s ordered cell has planes with unlike shares of Al and Ti, where a random alloy's are alike. So its bare levels and the values belong to this ordering and ending, and needn't be the alloy's.", "TiAlN₂ is a small ordered cell, which stands for a crystal whose mixed atoms are usually disordered.", "Nothing tests how far the two crystals would react in time, or whether this interface could be grown. Other faces, endings or oxygen contents can give very different values."], "substrate": {"formula": "LaBr3", "space_group": "P6_3/m", "lattice_lengths_A": [7.973, 7.973, 4.515], "face": "(10-11)", "cells_in_the_ending": 1, "outer_planes_before_relaxing": "Br, Br at 0.4 Å, LaBr at 1.3 Å, LaBr at 2.1 Å", "on_the_relaxed_bare_face": "each element's outermost atom lies at a depth of 0.0 Å for Br and 1.5 Å for La", "hse06_gap_eV": 4.4, "r2scan_rvv10_gap_without_spin_orbit_coupling_eV": 3.61, "spin_orbit_coupling_included": true, "bare_ionisation_energy_eV": 7.69, "bare_electron_affinity_eV": 3.29}, "film": {"formula": "TiAlN2", "space_group": "P4/mmm", "lattice_lengths_A": [2.923, 2.923, 4.207], "face": "(001)", "cells_in_the_ending": 1, "outer_planes_before_relaxing": "TiN, AlN at 2.1 Å", "on_the_relaxed_bare_face": "each element's outermost atom lies at a depth of 0.0 Å for N, 0.1 Å for Ti and 2.1 Å for Al", "note": "The lattice lengths are the unstrained crystal's, and the bare levels the strained film's.", "bare_work_function_eV": 1.6}, "fit": "8 cells of TiAlN₂(001) on 1 of LaBr₃(10-11), with [1-10] along [1-210], in 65.8 Å² and 136 atoms; the film is strained by −0.2% and −3.6% in the plane and +1.9% along its normal", "values": {"electron_barrier_eV": 0.59, "hole_barrier_eV": 3.81, "work_of_separation_J_per_m2": 0.58, "shortest_distance_across_A": 2.72, "interface_dipole_eV": -2.28}, "standard_errors": {}, "definitions": {"electron_barrier_eV": "The substrate's conduction edge less the Fermi level.", "hole_barrier_eV": "The Fermi level less the substrate's valence edge.", "work_of_separation_J_per_m2": "The energy to part the interface into two relaxed slabs, with the film still strained.", "shortest_distance_across_A": "The shortest distance between an atom of the substrate and one of the film.", "interface_dipole_eV": "How far joining raises the film's levels against the substrate's, from where a common vacuum level puts them."}, "search": ["the learned potential PET-MAD, with D3's dispersion, relaxed 32 placings of 2 pairs of endings, and has a work of separation of 0.85 J/m² for this one", "LaBr₃ ends, before relaxing and in one cell of its face, in Br, Br at 0.4 Å, LaBr at 1.3 Å, LaBr at 2.1 Å", "TiAlN₂ ends, before relaxing and in one cell of its face, in TiN, AlN at 2.1 Å", "TiAlN₂'s indices are on its ordered cell's axes, and its (001) is the (100) face of its parent rock salt"], "other_endings": ["in the same DFT with TiAlN₂ ending in AlN, TiN at 2.1 Å, which ranks 0.27 J/m² behind: electron barrier 0.59 eV, hole barrier 3.82 eV, dipole −1.42 eV and work of separation 0.31 J/m², with a bare work function of 2.45 eV for TiAlN₂ and Al–Br nearest across (its joined cell's furthest atom, of Br, moved 0.51 Å; less sure, for charge in r²SCAN's own bands)"], "bonding": "shortest distance across 2.72 Å (Ti–Br, the film's atom first); contacts within 1.17 times their covalent radii and 0.7 Å of both atoms' shortest: Ti–Br 4.6 per nm² at 2.72–3.08 Å, Ti–La 1.5 per nm² at 3.80 Å", "structure": {"cell_A": [[7.973, 0.0, 0.0], [3.987, 8.25, 0.0], [0.0, 0.0, 44.8]], "symbols": "Br Br Br La La Br Br Br Br Br Br La La Br Br Br Br Br Br La La Br Br Br Br Br Br La La Br Br Br Br Br Br La La Br Br Br Al N Ti N Al N Ti N Al N Ti N Al N Ti N Al N Ti N Al N Ti N Al N Ti N Al N Ti N Al N Ti N Al N Ti N Al N Ti N Al N Ti N Al N Ti N Al N Ti N Al N Ti N Al N Ti N Al N Ti N Al N Ti N Al N Ti N Al N Ti N Al N Ti N Al N Ti N Al N Ti N Al N Ti N", "substrate_atoms": 40, "positions_from_the_learned_potential_A": [[10.12, 4.46, 6.53], [0.5, 0.73, 6.64], [6.81, 5.68, 7.21], [4.01, 6.22, 8.05], [8.0, 3.1, 8.49], [4.86, 3.25, 8.74], [6.68, 0.31, 9.54], [9.82, 5.11, 9.99], [2.07, 1.53, 10.22], [5.3, 6.29, 10.76], [7.13, 3.33, 11.49], [3.99, 3.62, 11.69], [7.97, 0.47, 12.31], [4.83, 0.77, 12.51], [10.7, 6.06, 13.27], [1.88, 2.6, 13.7], [6.09, 7.29, 14.07], [5.25, 3.83, 14.51], [7.13, 0.86, 15.27], [3.99, 1.16, 15.46], [3.99, 6.25, 16.09], [8.82, 6.55, 16.29], [2.73, 3.59, 17.05], [1.88, 0.13, 17.48], [6.09, 4.82, 17.85], [5.25, 1.36, 18.28], [11.11, 6.64, 19.05], [7.97, 6.94, 19.24], [4.0, 3.78, 19.75], [8.83, 4.06, 20.05], [2.64, 1.1, 20.84], [5.9, 5.83, 21.35], [6.17, 2.24, 21.61], [9.26, 7.05, 22.15], [3.11, 4.11, 22.83], [8.0, 4.32, 22.91], [3.96, 1.22, 23.44], [1.24, 1.85, 24.69], [7.06, 6.83, 24.82], [5.91, 3.24, 24.92], [4.49, 7.21, 38.19], [0.5, 1.02, 38.27], [0.51, 1.02, 36.08], [4.49, 7.21, 36.08], [4.49, 7.21, 33.97], [0.5, 1.02, 33.97], [0.5, 1.02, 31.86], [4.49, 7.21, 31.86], [4.5, 7.21, 29.72], [0.5, 1.01, 29.74], [0.51, 1.03, 27.64], [4.49, 7.2, 27.65], [2.5, 1.02, 38.19], [2.49, 3.08, 38.27], [2.5, 3.08, 36.08], [2.5, 1.02, 36.08], [2.5, 1.02, 33.97], [2.5, 3.08, 33.97], [2.5, 3.08, 31.86], [2.5, 1.02, 31.86], [2.49, 1.01, 29.74], [2.49, 3.09, 29.76], [2.48, 3.08, 27.71], [2.51, 1.02, 27.7], [4.49, 3.08, 38.19], [4.49, 5.14, 38.27], [4.49, 5.14, 36.08], [4.49, 3.08, 36.08], [4.49, 3.08, 33.97], [4.49, 5.14, 33.97], [4.49, 5.15, 31.86], [4.49, 3.08, 31.86], [4.49, 3.09, 29.75], [4.48, 5.15, 29.75], [4.49, 5.13, 27.7], [4.47, 3.07, 27.75], [6.48, 5.15, 38.19], [6.48, 7.21, 38.27], [6.49, 7.2, 36.08], [6.49, 5.14, 36.08], [6.48, 5.14, 33.97], [6.48, 7.21, 33.97], [6.48, 7.21, 31.86], [6.48, 5.14, 31.86], [6.48, 5.14, 29.74], [6.48, 7.21, 29.75], [6.49, 7.2, 27.63], [6.48, 5.14, 27.73], [8.48, 7.21, 38.19], [4.49, 1.02, 38.27], [4.49, 1.02, 36.08], [8.48, 7.21, 36.08], [8.48, 7.21, 33.97], [4.49, 1.02, 33.97], [4.49, 1.02, 31.86], [8.48, 7.21, 31.86], [8.47, 7.2, 29.75], [4.49, 1.02, 29.77], [4.49, 1.02, 27.76], [8.49, 7.21, 27.74], [6.48, 1.02, 38.19], [6.48, 3.08, 38.27], [6.49, 3.08, 36.08], [6.49, 1.02, 36.08], [6.48, 1.02, 33.97], [6.48, 3.08, 33.97], [6.48, 3.08, 31.86], [6.48, 1.02, 31.86], [6.5, 1.03, 29.74], [6.48, 3.08, 29.75], [6.47, 3.08, 27.64], [6.48, 1.01, 27.66], [8.48, 3.08, 38.19], [8.47, 5.14, 38.27], [8.48, 5.14, 36.08], [8.48, 3.08, 36.08], [8.48, 3.08, 33.97], [8.48, 5.14, 33.97], [8.48, 5.14, 31.86], [8.48, 3.08, 31.86], [8.47, 3.07, 29.74], [8.48, 5.14, 29.76], [8.47, 5.15, 27.72], [8.47, 3.09, 27.72], [2.5, 5.15, 38.19], [10.47, 7.21, 38.27], [10.47, 7.2, 36.08], [2.5, 5.14, 36.08], [2.5, 5.14, 33.97], [10.47, 7.21, 33.97], [10.47, 7.21, 31.86], [2.5, 5.14, 31.86], [2.5, 5.14, 29.74], [10.48, 7.2, 29.75], [10.48, 7.21, 27.72], [2.49, 5.14, 27.63]], "relaxed_positions_A": [[10.12, 4.46, 6.53], [0.5, 0.73, 6.64], [6.81, 5.68, 7.21], [4.01, 6.22, 8.05], [8.0, 3.1, 8.49], [4.86, 3.25, 8.74], [6.68, 0.31, 9.54], [9.82, 5.11, 9.99], [2.07, 1.53, 10.22], [5.3, 6.29, 10.76], [7.13, 3.33, 11.49], [3.99, 3.62, 11.69], [7.97, 0.47, 12.31], [4.83, 0.77, 12.51], [10.7, 6.06, 13.27], [1.88, 2.6, 13.7], [6.09, 7.29, 14.07], [5.25, 3.83, 14.51], [7.13, 0.86, 15.27], [3.99, 1.16, 15.46], [3.99, 6.25, 16.09], [8.82, 6.55, 16.29], [2.73, 3.59, 17.05], [1.88, 0.13, 17.48], [6.09, 4.82, 17.85], [5.25, 1.36, 18.28], [11.11, 6.64, 19.05], [7.97, 6.94, 19.24], [4.0, 3.75, 19.88], [8.84, 4.06, 20.03], [2.67, 1.08, 20.88], [5.88, 5.84, 21.31], [6.17, 2.24, 21.61], [9.27, 7.07, 22.13], [3.11, 4.12, 22.9], [7.99, 4.32, 22.94], [4.02, 1.21, 23.71], [1.16, 1.78, 24.64], [7.03, 6.71, 24.77], [5.93, 3.27, 24.91], [4.49, 7.22, 38.15], [0.51, 1.03, 38.24], [0.51, 1.03, 36.05], [4.5, 7.22, 36.04], [4.49, 7.22, 33.93], [0.51, 1.03, 33.93], [0.51, 1.03, 31.8], [4.49, 7.22, 31.82], [4.5, 7.23, 29.66], [0.5, 1.02, 29.68], [0.52, 1.04, 27.56], [4.5, 7.22, 27.56], [2.5, 1.03, 38.15], [2.5, 3.09, 38.24], [2.5, 3.09, 36.05], [2.5, 1.03, 36.04], [2.5, 1.03, 33.93], [2.5, 3.1, 33.93], [2.5, 3.09, 31.8], [2.5, 1.03, 31.82], [2.51, 1.02, 29.65], [2.5, 3.1, 29.68], [2.49, 3.07, 27.57], [2.5, 1.03, 27.63], [4.49, 3.1, 38.15], [4.49, 5.16, 38.24], [4.5, 5.16, 36.05], [4.5, 3.09, 36.04], [4.49, 3.1, 33.93], [4.49, 5.16, 33.93], [4.49, 5.16, 31.8], [4.49, 3.09, 31.82], [4.49, 3.07, 29.67], [4.49, 5.17, 29.69], [4.5, 5.15, 27.62], [4.49, 3.09, 27.67], [6.49, 5.16, 38.15], [6.48, 7.22, 38.24], [6.49, 7.22, 36.05], [6.49, 5.16, 36.04], [6.49, 5.16, 33.93], [6.49, 7.22, 33.93], [6.49, 7.22, 31.8], [6.49, 5.16, 31.81], [6.49, 5.16, 29.68], [6.48, 7.22, 29.68], [6.5, 7.21, 27.53], [6.49, 5.16, 27.65], [8.48, 7.22, 38.15], [4.49, 1.03, 38.24], [4.5, 1.03, 36.05], [8.48, 7.22, 36.04], [8.48, 7.22, 33.93], [4.49, 1.03, 33.93], [4.49, 1.03, 31.81], [8.48, 7.22, 31.82], [8.47, 7.25, 29.66], [4.49, 1.03, 29.7], [4.51, 1.04, 27.47], [8.49, 7.22, 27.64], [6.49, 1.03, 38.15], [6.48, 3.09, 38.24], [6.49, 3.09, 36.05], [6.49, 1.03, 36.04], [6.49, 1.03, 33.93], [6.49, 3.1, 33.93], [6.49, 3.09, 31.8], [6.49, 1.03, 31.82], [6.48, 1.04, 29.65], [6.49, 3.09, 29.69], [6.49, 3.11, 27.57], [6.49, 1.04, 27.6], [8.48, 3.1, 38.15], [8.48, 5.16, 38.24], [8.48, 5.16, 36.05], [8.48, 3.09, 36.04], [8.48, 3.1, 33.93], [8.48, 5.16, 33.93], [8.48, 5.16, 31.8], [8.48, 3.09, 31.82], [8.48, 3.08, 29.67], [8.49, 5.16, 29.69], [8.48, 5.17, 27.63], [8.48, 3.1, 27.64], [2.5, 5.16, 38.15], [10.47, 7.22, 38.24], [10.48, 7.22, 36.05], [2.5, 5.16, 36.04], [2.5, 5.16, 33.93], [10.47, 7.22, 33.93], [10.48, 7.22, 31.8], [2.5, 5.16, 31.82], [2.5, 5.15, 29.68], [10.48, 7.22, 29.68], [10.48, 7.22, 27.61], [2.5, 5.16, 27.55]], "largest_force_eV_per_A": 0.063}, "run_times": ["structure search with the learned potential PET-MAD and D3 (136 atoms): 224 s on 16 vCPUs (AMD EPYC).", "r²SCAN+rVV10 potentials and edges of a bulk crystal in our DFT code (8 atoms): 8 s on 16 vCPUs (AMD EPYC).", "HSE06 band edges of a bulk crystal in our DFT code (8 atoms): 10 s on 16 vCPUs (AMD EPYC).", "r²SCAN+rVV10 relaxation of a slab in our DFT code, 5 runs (40 to 136 atoms): 22 to 693 s each on 16 vCPUs (AMD EPYC, Intel Xeon).", "r²SCAN+rVV10 single point of a slab in our DFT code, 5 runs (40 to 136 atoms): 38 to 978 s each on 16 vCPUs (AMD EPYC, Intel Xeon)."]}